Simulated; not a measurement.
{"formula": "HfZr3Sb4", "space_group": "R3", "property": "plasma frequency and Fermi velocity", "method": {"name": "r²SCAN", "program": "The DFT code and BoltzTraP2 26.3.1", "known_error": "In our tests on 28 metals, its plasma frequencies missed the measured ones by 13% in the median and were mostly too high, most of all in the magnets Fe and FeSn, at 1.7 and 2.6 times the measured."}, "notes": ["BoltzTraP2 interpolated the bands from 188 irreducible k-points. The sums over the Fermi surface are at 300 K, without spin–orbit coupling. The plasma frequency is Drude's, unscreened. All electrons are taken to have one mean free path λ, which isn't calculated. Correlations that make electrons heavier are left out."], "structure": {"cell": {"a": 8.004, "c": 9.794}, "sites": [["Hf", "3a", 0, 0, 0], ["Zr", "9b", 0.0248, 0.7619, 0.4748], ["Sb", "3a", 0, 0, 0.6992], ["Sb", "9b", 0.1044, 0.3946, 0.9085]], "relaxed_in": "r²SCAN", "starting_structure": "a guess, made by putting other elements into another crystal's structure, and relaxing or resizing it with learned potentials"}, "values": {"plasma_frequency_eV": 3.75, "rms_fermi_velocity_1e5_m_per_s": 5.39, "resistivity_times_mean_free_path_1e-16_ohm_m2": 20.1, "lowest_plasma_frequency_eV": 3.74, "highest_plasma_frequency_eV": 3.77, "resistivity_times_mean_free_path_along_best_axis_1e-16_ohm_m2": 19.9, "resistivity_times_mean_free_path_along_worst_axis_1e-16_ohm_m2": 20.2}, "ground_state": {"method": "r²SCAN", "program": "dft", "energy_above_hull_meV_per_atom": 16, "magnetic_order": "none"}, "notes_on_the_results": {"notes": ["The plasma frequency is 3.74 eV in the ab plane and 3.77 along c, with a root mean square of 3.75. On their own k-mesh, these sums have 0.42 states per eV and atom at the Fermi level.", "The resistivity times λ is 20.2 × 10⁻¹⁶ Ω m² in the ab plane and 19.9 along c, with a harmonic mean of 20.1."]}, "run_times": {"this_property": ["r²SCAN single point with band energies (8 atoms, 250 k-points, bands at 78 k-points): 34 s on 4 vCPUs (AMD EPYC).", "r²SCAN single point with band energies, 2 runs (8 atoms, 250 k-points): 16 s (bands at 188 k-points) and 22 s (bands at 320 k-points) on 16 vCPUs (AMD EPYC).", "BoltzTraP2, band interpolation and Boltzmann transport, 2 runs (8 atoms, 3 bands): 4 s (78 irreducible k-points) and 4 s (188 irreducible k-points) on 4 vCPUs (AMD EPYC).", "Together these used 13 vCPU-minutes."]}}